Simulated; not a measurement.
{"series": "Selective deposition: Mo(CO)₆ [hexacarbonylmolybdenum] on a layer of Hthd [2,2,6,6-tetramethyl-3,5-heptanedione (enol)] on each surface", "what_changes": "the surface", "about": "These values are gathered from the members' own records, and the series may have further members that aren't given here. A pair of members is compared in the methods that have both. The methods disagree on it if two put it in opposite orders, each by more than any stated margin, and it's otherwise too close to tell if one is within that margin. Signs are counted likewise. A percentage is null where the mean size is within the margin. Agreement between methods doesn't show that they're right.", "quantities": [{"quantity": "the whole precursor's adsorption energy on the full layer, in eV", "methods_and_checks": ["Plane-wave PAW DFT on slabs in the DFT code. Learned potentials proposed the structures, r²SCAN+rVV10 converged them, and any other method is a single point on those. Energies have no zero-point terms. Each member has the fastest of its searched reactions, by transition-state theory at 250 °C and 10 Pa, so the sort can change along the series. A product can fall back until its by-product leaves, or until a further step uses it up, which is assumed to take a second. An H atom that splits off an arriving molecule on a metal is assumed not to return. The layer is one packing in a small periodic cell, on an ideal slab, and a missing molecule repeats in every cell. A real layer has a range of gaps, and boundaries and dirt, and can spread aside to make room. A co-reactant can also change it, as by hydrolysing a silane's remaining ligands. So these numbers don't say whether a real film grows. No barrier in a layer has been checked against a measurement. Forty cases on layers were searched again, from another seed and with twice the effort. In r²SCAN+rVV10, 76 bound states moved by 0.06 eV on average (5% of the binding), and three were lower by 0.2 to 0.9 eV. 126 reactions' tops moved by 0.15 eV (13% of their mean distance from the gas's level): 12 were lower by 0.2 to 1.3 eV, and 14 higher by 0.2 to 1.0. So the fastest rate at 250 °C moved over a hundredfold on 17 of 75 faces. Both searches share their potentials and their rules for sites, and can miss the same path. These are calculated steps on ideal slabs, and no forecast of whether or where a film grows, even where the methods agree. A rule that we built on such steps called 22 of 50 published cases of selective deposition rightly (44%), where always saying “no selectivity” gets 25."], "members": [{"member": "amorphous Al₂O₃ with 7.2 OH per nm²", "r²SCAN+rVV10": -0.4, "rev-vdW-DF2": -0.33, "optB88-vdW": -0.54, "HSE06-D3(BJ)": -0.43, "ωB97M-V": -0.47}, {"member": "amorphous SiO₂ with 4.1 OH per nm²", "r²SCAN+rVV10": -0.54, "rev-vdW-DF2": -0.44, "optB88-vdW": -0.76, "HSE06-D3(BJ)": -0.59, "ωB97M-V": -0.65}, {"member": "amorphous Si₃N₄ with 4.3 NH₂ and 4.3 NH per nm²", "r²SCAN+rVV10": -0.43, "rev-vdW-DF2": -0.35, "optB88-vdW": -0.59, "HSE06-D3(BJ)": -0.45, "ωB97M-V": -0.5}, {"member": "bare Mo(110)", "note": "It binds more strongly beyond a barrier to its entry.", "r²SCAN+rVV10": -0.53, "rev-vdW-DF2": -0.34, "optB88-vdW": -0.59}]}, {"quantity": "the energy of the fastest reaction's top on the full layer, from the reactants, in eV", "methods_and_checks": ["Plane-wave PAW DFT on slabs in the DFT code. Learned potentials proposed the structures, r²SCAN+rVV10 converged them, and any other method is a single point on those. Energies have no zero-point terms. Each member has the fastest of its searched reactions, by transition-state theory at 250 °C and 10 Pa, so the sort can change along the series. A product can fall back until its by-product leaves, or until a further step uses it up, which is assumed to take a second. An H atom that splits off an arriving molecule on a metal is assumed not to return. The layer is one packing in a small periodic cell, on an ideal slab, and a missing molecule repeats in every cell. A real layer has a range of gaps, and boundaries and dirt, and can spread aside to make room. A co-reactant can also change it, as by hydrolysing a silane's remaining ligands. So these numbers don't say whether a real film grows. No barrier in a layer has been checked against a measurement. Forty cases on layers were searched again, from another seed and with twice the effort. In r²SCAN+rVV10, 76 bound states moved by 0.06 eV on average (5% of the binding), and three were lower by 0.2 to 0.9 eV. 126 reactions' tops moved by 0.15 eV (13% of their mean distance from the gas's level): 12 were lower by 0.2 to 1.3 eV, and 14 higher by 0.2 to 1.0. So the fastest rate at 250 °C moved over a hundredfold on 17 of 75 faces. Both searches share their potentials and their rules for sites, and can miss the same path. These are calculated steps on ideal slabs, and no forecast of whether or where a film grows, even where the methods agree. A rule that we built on such steps called 22 of 50 published cases of selective deposition rightly (44%), where always saying “no selectivity” gets 25."], "members": [{"member": "amorphous Al₂O₃ with 7.2 OH per nm²", "note": "[C₁₁H₁₉O₂]* + Mo(CO)₆ → [C₁₁H₁₉O₂]Mo(CO)₅* + CO, where the inhibitor's group is in square brackets.", "r²SCAN+rVV10": 1.53, "rev-vdW-DF2": 1.59, "optB88-vdW": 1.34, "HSE06-D3(BJ)": 1.56, "ωB97M-V": 1.43}, {"member": "amorphous SiO₂ with 4.1 OH per nm²", "note": "Mo(CO)₆ → Mo(CO)₅* + CO.", "r²SCAN+rVV10": 1.19, "rev-vdW-DF2": 1.48, "optB88-vdW": 1.04, "HSE06-D3(BJ)": 1.26, "ωB97M-V": 0.96}, {"member": "amorphous Si₃N₄ with 4.3 NH₂ and 4.3 NH per nm²", "note": "[C₁₁H₁₉O₂]* + Mo(CO)₆ → [C₁₁H₁₉O₂]Mo(CO)₅* + CO, where the inhibitor's group is in square brackets.", "r²SCAN+rVV10": 1.57, "rev-vdW-DF2": 1.66, "optB88-vdW": 1.41, "HSE06-D3(BJ)": 1.61, "ωB97M-V": 1.48}, {"member": "bare Mo(110)", "note": "Mo(CO)₆ → Mo(CO)₆*, between the inhibitors. Its top is a constrained structure, and no saddle.", "r²SCAN+rVV10": -0.41, "rev-vdW-DF2": -0.17, "optB88-vdW": -0.43}]}, {"quantity": "the whole precursor's adsorption energy on the layer with one molecule missing, in eV", "methods_and_checks": ["Plane-wave PAW DFT on slabs in the DFT code. Learned potentials proposed the structures, r²SCAN+rVV10 converged them, and any other method is a single point on those. Energies have no zero-point terms. Each member has the fastest of its searched reactions, by transition-state theory at 250 °C and 10 Pa, so the sort can change along the series. A product can fall back until its by-product leaves, or until a further step uses it up, which is assumed to take a second. An H atom that splits off an arriving molecule on a metal is assumed not to return. The layer is one packing in a small periodic cell, on an ideal slab, and a missing molecule repeats in every cell. A real layer has a range of gaps, and boundaries and dirt, and can spread aside to make room. A co-reactant can also change it, as by hydrolysing a silane's remaining ligands. So these numbers don't say whether a real film grows. No barrier in a layer has been checked against a measurement. Forty cases on layers were searched again, from another seed and with twice the effort. In r²SCAN+rVV10, 76 bound states moved by 0.06 eV on average (5% of the binding), and three were lower by 0.2 to 0.9 eV. 126 reactions' tops moved by 0.15 eV (13% of their mean distance from the gas's level): 12 were lower by 0.2 to 1.3 eV, and 14 higher by 0.2 to 1.0. So the fastest rate at 250 °C moved over a hundredfold on 17 of 75 faces. Both searches share their potentials and their rules for sites, and can miss the same path. These are calculated steps on ideal slabs, and no forecast of whether or where a film grows, even where the methods agree. A rule that we built on such steps called 22 of 50 published cases of selective deposition rightly (44%), where always saying “no selectivity” gets 25."], "members": [{"member": "amorphous Al₂O₃ with 7.2 OH per nm²", "r²SCAN+rVV10": -0.75, "rev-vdW-DF2": -0.56, "optB88-vdW": -0.89, "HSE06-D3(BJ)": -0.78, "ωB97M-V": -0.8}, {"member": "amorphous SiO₂ with 4.1 OH per nm²", "r²SCAN+rVV10": -0.84, "rev-vdW-DF2": -0.7, "optB88-vdW": -1.05, "HSE06-D3(BJ)": -0.92, "ωB97M-V": -0.89}, {"member": "amorphous Si₃N₄ with 4.3 NH₂ and 4.3 NH per nm²", "r²SCAN+rVV10": -0.66, "rev-vdW-DF2": -0.51, "optB88-vdW": -0.84, "HSE06-D3(BJ)": -0.75, "ωB97M-V": -0.74}, {"member": "bare Mo(110)", "r²SCAN+rVV10": -5.4, "rev-vdW-DF2": -4.74, "optB88-vdW": -4.5}]}, {"quantity": "the energy of the fastest reaction's top on the layer with one molecule missing, from the reactants, in eV", "methods_and_checks": ["Plane-wave PAW DFT on slabs in the DFT code. Learned potentials proposed the structures, r²SCAN+rVV10 converged them, and any other method is a single point on those. Energies have no zero-point terms. Each member has the fastest of its searched reactions, by transition-state theory at 250 °C and 10 Pa, so the sort can change along the series. A product can fall back until its by-product leaves, or until a further step uses it up, which is assumed to take a second. An H atom that splits off an arriving molecule on a metal is assumed not to return. The layer is one packing in a small periodic cell, on an ideal slab, and a missing molecule repeats in every cell. A real layer has a range of gaps, and boundaries and dirt, and can spread aside to make room. A co-reactant can also change it, as by hydrolysing a silane's remaining ligands. So these numbers don't say whether a real film grows. No barrier in a layer has been checked against a measurement. Forty cases on layers were searched again, from another seed and with twice the effort. In r²SCAN+rVV10, 76 bound states moved by 0.06 eV on average (5% of the binding), and three were lower by 0.2 to 0.9 eV. 126 reactions' tops moved by 0.15 eV (13% of their mean distance from the gas's level): 12 were lower by 0.2 to 1.3 eV, and 14 higher by 0.2 to 1.0. So the fastest rate at 250 °C moved over a hundredfold on 17 of 75 faces. Both searches share their potentials and their rules for sites, and can miss the same path. These are calculated steps on ideal slabs, and no forecast of whether or where a film grows, even where the methods agree. A rule that we built on such steps called 22 of 50 published cases of selective deposition rightly (44%), where always saying “no selectivity” gets 25."], "members": [{"member": "amorphous Al₂O₃ with 7.2 OH per nm²", "note": "Mo(CO)₆ → Mo(CO)₅* + CO.", "r²SCAN+rVV10": 0.4, "rev-vdW-DF2": 0.59, "optB88-vdW": 0.19, "HSE06-D3(BJ)": 0.45, "ωB97M-V": 0.43}, {"member": "amorphous SiO₂ with 4.1 OH per nm²", "note": "Mo(CO)₆ → Mo(CO)₅* + CO. Its top is a constrained structure, and no saddle.", "r²SCAN+rVV10": 0.59, "rev-vdW-DF2": 0.73, "optB88-vdW": 0.39, "HSE06-D3(BJ)": 0.6, "ωB97M-V": 0.62}, {"member": "amorphous Si₃N₄ with 4.3 NH₂ and 4.3 NH per nm²", "note": "Mo(CO)₆ → Mo(CO)₅* + CO.", "r²SCAN+rVV10": 0.57, "rev-vdW-DF2": 0.76, "optB88-vdW": 0.36, "HSE06-D3(BJ)": 0.48, "ωB97M-V": 0.45}, {"member": "bare Mo(110)", "note": "Mo(CO)₆ → its products* (Mo–C parted). It's taken to have no barrier, which DFT didn't test."}]}]}